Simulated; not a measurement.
{"series": "Interstitials at the intrinsic stacking fault on (1 1 1) in zinc-blende GaN", "what_changes": "the guest", "about": "These values are gathered from the members' own records, and the series may have further members that aren't given here. A pair of members is compared in the methods that have both. The methods disagree on it if two put it in opposite orders, each by more than any stated margin, and it's otherwise too close to tell if one is within that margin. Signs are counted likewise. A percentage is null where the mean size is within the margin. Agreement between methods doesn't show that they're right.", "quantities": [{"quantity": "the segregation energy on the lowest site found in the fault's own layers, in eV", "methods_and_checks": ["Each energy is against a site far from the fault, and is negative where the fault binds the guest. The fault is polar: in r²SCAN an electron's potential energy steps by +0.177 eV across it, as the height rises towards the cation face. So a positive guest lies 0.177 eV higher anywhere below the fault, until free carriers screen the step. Its energies are shifted to count from the crystal on the other side, with the repeated cell's own field taken out. Every method takes r²SCAN's step, so they agree more than they otherwise would. r²SCAN relaxed a member in the DFT code, with plane waves and PAW, and any other functional is a single point on that structure, scaled to its own volume but for HSE06 and TASK. No segregation energy has been checked against a measurement."], "members": [{"member": "interstitial H, at a charge of +1", "r2SCAN": -0.02, "HSE06": 0.003, "PBEsol": 0.015}, {"member": "interstitial Li, at a charge of +1", "r2SCAN": 0.353, "HSE06": 0.371, "PBEsol": 0.315}, {"member": "interstitial Na, at a charge of +1", "r2SCAN": -0.843, "HSE06": -0.83, "PBEsol": -0.784}, {"member": "interstitial Cu, at a charge of +1", "r2SCAN": 0.179, "HSE06": 0.194, "PBEsol": 0.173}], "agreement": {"margin": 0.01, "all methods": {"on_each_member's_sign": {"agree": 3, "disagree": 1}, "on_each_pair's_order": {"agree": 6, "disagree": 0}}, "HSE06 against r2SCAN": {"on_each_member's_sign": {"agree": 3, "disagree": 0, "too_close_to_tell": 1}, "on_each_pair's_order": {"agree": 6, "disagree": 0}, "mean_difference": 0.0173, "mean_absolute_difference_as_percent_of_the_mean_size": 4.9, "mean_absolute_difference_in_changes_between_members_as_percent_of_their_mean_size": 0.9}, "PBEsol against r2SCAN": {"on_each_member's_sign": {"agree": 3, "disagree": 1}, "on_each_pair's_order": {"agree": 6, "disagree": 0}, "mean_difference": 0.0125, "mean_absolute_difference_as_percent_of_the_mean_size": 9.9, "mean_absolute_difference_in_changes_between_members_as_percent_of_their_mean_size": 8.8}}}]}